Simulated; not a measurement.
{"material": "R-3m BaSiF₆(10-10) on Pca2₁ HfO₂(100)", "family": "junctions of semiconductors and insulators", "design": {"substrate": "HfO2 Pca2_1", "film": "BaSiF6", "fit": 1}, "method": "One abrupt interface between two stoichiometric slabs in vacuum, at 0 K, with the film strained to the substrate. Indices are on the axes of each space group's standard setting. Each crystal was relaxed beforehand in r²SCAN+rVV10 in VASP. The learned potential PET-MAD ranked its faces and endings, and with D3 chose the arrangement, and but for magnetic metals and some other magnets set the film's thinning and inner displacements and each slab's far face, which DFT holds as they are. r²SCAN+rVV10 in our DFT code (PAW, 480 eV, dipole correction) relaxed up to 6 Å on each side of the interface, and the same atoms of each slab alone, for up to three pairs of endings. The values are those of the pair with the highest work of separation less the cost of its two cuts, which is the potential's less what the bare slabs gain in DFT. Band edges are those of the unstrained bulk crystals in HSE06, plus any spin–orbit shift from r²SCAN in VASP, lined up by the atoms' potentials in each slab's middle, and followed to the interface along any field there.", "check_against_measurements": {"summary": "The valence offsets were compared with published measurements on 103 pairs, whatever face was measured, and the conduction offsets on 40, many of them derived from measured gaps. They were 0.91 and 0.93 eV off (root mean square). Half of the valence offsets were within 0.38 eV, but 19 missed by over 1 eV, and the worst by 3.9 eV. Sorted afterwards, those with a face that is said to be made neutral by a partly filled plane, or with a warning of a field, did no better than predicting no change, and those with a gap of over 6 eV were about 1.2 eV off. The work and the dipole are unchecked. About a fifth of the library was added after this comparison: most of its magnets, ordered alloys and semimetals, every crystal of over 24 atoms, and those with Pr, Nd or a noble gas.", "properties": {"valence offset": {"bar": "missed, with a mean error in a change of 0.92 eV, against a bar of 0.35 and 1.76 for predicting no change", "least_change_taken_as_resolved": "0.95 eV"}, "conduction offset": {"bar": "missed, with a mean error in a change of 0.70 eV, against a bar of 0.35 and 1.42 for predicting no change", "least_change_taken_as_resolved": "0.95 eV"}}}, "warnings": ["Nothing tests how far the two crystals would react in time, or whether this interface could be grown. Other faces, endings or oxygen contents can give very different values."], "caution": "Some of these results are doubtful; see the notes after them.", "substrate": {"formula": "HfO2", "space_group": "Pca2_1", "lattice_lengths_A": [5.223, 5.015, 5.037], "face": "(100)", "cells_in_the_ending": 1, "outer_planes_before_relaxing": "O, O at 0.5 Å, Hf at 1.1 Å, Hf at 1.4 Å (the cut goes through a plane of O₂, and leaves it partly filled, with O)", "on_the_relaxed_bare_face": "each element's outermost atom lies at a depth of 0.0 Å for O and 0.9 Å for Hf", "hse06_gap_eV": 6.04, "r2scan_rvv10_gap_without_spin_orbit_coupling_eV": 4.95, "spin_orbit_coupling_included": true, "bare_ionisation_energy_eV": 8.76, "bare_electron_affinity_eV": 2.72}, "film": {"formula": "BaSiF6", "space_group": "R-3m", "lattice_lengths_A": [7.131, 7.131, 6.939], "face": "(10-10)", "cells_in_the_ending": 1, "outer_planes_before_relaxing": "F, F₂ at 0.7 Å, BaSi at 1.4 Å, F₃ at 2.1 Å", "on_the_relaxed_bare_face": "each element's outermost atom lies at a depth of 0.0 Å for F, 1.3 Å for Si and 1.4 Å for Ba", "note": "The lattice lengths are the unstrained crystal's, and the bare levels the strained film's.", "hse06_gap_eV": 10.32, "r2scan_rvv10_gap_without_spin_orbit_coupling_eV": 8.84, "spin_orbit_coupling_included": true, "bare_ionisation_energy_eV": 10.47, "bare_electron_affinity_eV": 0.16}, "fit": "1 cell of BaSiF₆(10-10) on 2 of HfO₂(100), with [0001] along [011], in 50.5 Å² and 156 atoms; the film is strained by +2.5% and −0.4% in the plane and −0.2% along its normal", "values": {"valence_offset_eV": -2.47, "conduction_offset_eV": 1.81, "work_of_separation_J_per_m2": 0.61, "shortest_distance_across_A": 2.34, "interface_dipole_eV": -0.75, "alignment": "straddling (type I), with the lower conduction edge in HfO₂ and the higher valence edge in HfO₂"}, "standard_errors": {}, "definitions": {"valence_offset_eV": "The film's valence edge less the substrate's.", "conduction_offset_eV": "The film's conduction edge less the substrate's.", "work_of_separation_J_per_m2": "The energy to part the interface into two relaxed slabs, with the film still strained.", "shortest_distance_across_A": "The shortest distance between an atom of the substrate and one of the film.", "interface_dipole_eV": "How far joining raises the film's levels against the substrate's, from where a common vacuum level puts them."}, "search": ["the learned potential PET-MAD, with D3's dispersion, relaxed 32 placings, and has a work of separation of 0.59 J/m² for this one", "HfO₂ ends, before relaxing and in one cell of its face, in O, O at 0.5 Å, Hf at 1.1 Å, Hf at 1.4 Å (the cut goes through a plane of O₂, and leaves it partly filled, with O)", "BaSiF₆ ends, before relaxing and in one cell of its face, in F, F₂ at 0.7 Å, BaSi at 1.4 Å, F₃ at 2.1 Å"], "other_endings": [], "bonding": "shortest distance across 2.34 Å (F–Hf, the film's atom first); contacts within 1.17 times their covalent radii and 0.7 Å of both atoms' shortest: F–Hf 4.0 per nm² at 2.34–2.35 Å, Ba–O 4.0 per nm² at 2.79–2.80 Å", "structure": {"cell_A": [[5.015, 5.037, 0.0], [-5.015, 5.037, 0.0], [0.0, 0.0, 51.2]], "symbols": "O O Hf Hf O O O O Hf Hf O O O O Hf Hf O O O O Hf Hf O O O O Hf Hf O O O O Hf Hf O O O O Hf Hf O O O O Hf Hf O O O O Hf Hf O O O O Hf Hf O O O O Hf Hf O O O O Hf Hf O O O O Hf Hf O O O O Hf Hf O O F F F Ba Si F F F F F F Ba Si F F F F F F Ba Si F F F F F F Ba Si F F F F F F Ba Si F F F F F F Ba Si F F F F F F Ba Si F F F F F F Ba Si F F F F F F Ba Si F F F", "substrate_atoms": 84, "positions_from_the_learned_potential_A": [[0.01, 8.85, 6.61], [-2.55, 6.16, 6.8], [1.2, 2.53, 7.55], [-1.22, 4.99, 7.73], [2.72, 3.43, 8.42], [0.08, 1.29, 8.66], [0.11, 3.79, 9.2], [-2.28, 5.88, 9.54], [-1.2, 7.55, 10.14], [-3.84, 5.01, 10.46], [2.18, 3.27, 11.03], [-0.18, 6.3, 11.46], [-0.19, 8.81, 11.76], [-2.87, 5.73, 12.25], [1.17, 2.52, 12.77], [-1.17, 5.04, 13.11], [2.87, 3.21, 13.63], [0.2, 1.26, 14.16], [0.2, 3.78, 14.32], [-2.15, 5.73, 14.86], [-1.17, 7.56, 15.38], [-3.85, 5.04, 15.72], [2.15, 3.21, 16.24], [-0.2, 6.3, 16.78], [-0.2, 8.82, 16.94], [-2.87, 5.73, 17.47], [1.17, 2.52, 17.99], [-1.17, 5.04, 18.33], [2.87, 3.21, 18.85], [0.19, 1.25, 19.33], [0.18, 3.78, 19.64], [-2.18, 5.78, 20.1], [-1.17, 7.53, 20.61], [-3.81, 5.0, 21.0], [2.24, 3.29, 21.53], [-0.07, 6.37, 21.84], [-0.09, 8.87, 22.47], [-2.76, 5.85, 22.83], [1.33, 2.59, 23.34], [-1.39, 4.78, 23.73], [2.68, 3.66, 24.39], [-0.14, 1.75, 24.36], [0.01, 3.82, 6.61], [2.46, 6.16, 6.8], [1.2, 7.57, 7.55], [3.79, 4.99, 7.73], [-2.29, 3.43, 8.42], [0.08, 6.32, 8.66], [0.11, 8.83, 9.2], [2.74, 5.88, 9.54], [-1.2, 2.52, 10.14], [1.18, 5.01, 10.46], [-2.84, 3.27, 11.03], [-0.18, 1.26, 11.46], [-0.19, 3.77, 11.76], [2.15, 5.73, 12.25], [1.17, 7.56, 12.77], [3.85, 5.04, 13.11], [-2.15, 3.21, 13.63], [0.2, 6.3, 14.16], [0.2, 8.82, 14.32], [2.87, 5.73, 14.86], [-1.17, 2.52, 15.38], [1.17, 5.04, 15.72], [-2.87, 3.21, 16.24], [-0.2, 1.26, 16.78], [-0.2, 3.78, 16.94], [2.15, 5.73, 17.47], [1.17, 7.56, 17.99], [3.85, 5.04, 18.33], [-2.15, 3.21, 18.85], [0.19, 6.29, 19.32], [0.2, 8.82, 19.65], [2.83, 5.78, 20.07], [-1.18, 2.49, 20.64], [1.18, 5.04, 20.97], [-2.73, 3.33, 21.58], [-0.11, 1.26, 21.89], [-0.09, 3.86, 22.44], [2.26, 5.82, 22.73], [1.06, 7.34, 23.36], [3.94, 5.2, 23.6], [-2.51, 3.25, 24.28], [-0.17, 6.22, 24.54], [0.51, 9.39, 44.59], [3.22, 3.71, 43.9], [-0.14, 7.08, 43.94], [-2.7, 6.14, 43.11], [-0.24, 8.62, 43.29], [1.34, 8.48, 42.59], [4.65, 5.15, 42.55], [1.21, 5.07, 42.46], [-0.9, 7.92, 41.84], [-1.06, 4.42, 41.95], [0.61, 2.77, 41.98], [2.93, 6.77, 41.17], [0.47, 4.29, 41.21], [1.98, 4.11, 40.45], [0.27, 5.78, 40.42], [-2.93, 5.89, 40.45], [-0.29, 3.5, 39.91], [-0.18, 0.31, 39.78], [-3.55, 3.64, 39.78], [-1.14, 7.72, 39.11], [-3.66, 5.18, 39.08], [-2.12, 5.01, 38.4], [1.27, 1.7, 38.4], [2.92, 6.72, 38.41], [-4.39, 4.49, 37.72], [0.65, 6.19, 37.72], [2.28, 4.47, 37.73], [-0.32, 3.5, 37.04], [2.19, 6.02, 37.04], [3.73, 5.84, 36.35], [2.11, 7.57, 36.34], [-1.26, 7.56, 36.35], [1.46, 5.33, 35.66], [1.49, 2.0, 35.67], [-1.9, 5.31, 35.67], [0.52, 9.38, 34.98], [-1.99, 6.86, 34.98], [-0.45, 6.68, 34.3], [2.94, 3.38, 34.29], [-0.43, 3.36, 34.3], [-2.71, 6.17, 33.61], [-2.69, 2.84, 33.61], [-1.06, 1.11, 33.62], [1.36, 5.18, 32.93], [-1.15, 2.66, 32.93], [0.39, 2.49, 32.24], [-1.24, 4.22, 32.24], [0.41, 9.23, 32.25], [-1.88, 1.97, 31.56], [3.16, 3.68, 31.56], [-0.23, 6.98, 31.57], [-2.81, 6.01, 30.88], [-0.33, 8.55, 30.88], [1.2, 8.38, 30.15], [4.6, 5.08, 30.22], [1.43, 5.05, 30.03], [-1.08, 7.87, 29.52], [-0.87, 4.49, 29.66], [0.79, 2.8, 29.33], [3.1, 6.93, 28.82], [0.55, 4.39, 28.73], [2.0, 4.31, 27.84], [0.37, 5.98, 28.13], [-2.89, 5.36, 28.17], [-0.36, 3.78, 27.48], [4.76, 4.93, 27.62], [1.49, 8.42, 27.05], [-1.34, 7.55, 26.75], [-3.8, 5.02, 26.8], [-2.39, 5.21, 25.81], [1.0, 1.6, 26.58], [0.26, 9.51, 25.37]], "relaxed_positions_A": [[0.01, 8.85, 6.61], [-2.55, 6.16, 6.8], [1.2, 2.53, 7.55], [-1.22, 4.99, 7.73], [2.72, 3.43, 8.42], [0.08, 1.29, 8.66], [0.11, 3.79, 9.2], [-2.28, 5.88, 9.54], [-1.2, 7.55, 10.14], [-3.84, 5.01, 10.46], [2.18, 3.27, 11.03], [-0.18, 6.3, 11.46], [-0.19, 8.81, 11.76], [-2.87, 5.73, 12.25], [1.17, 2.52, 12.77], [-1.17, 5.04, 13.11], [2.87, 3.21, 13.63], [0.2, 1.26, 14.16], [0.2, 3.78, 14.32], [-2.15, 5.73, 14.86], [-1.17, 7.56, 15.38], [-3.85, 5.04, 15.72], [2.15, 3.21, 16.24], [-0.2, 6.3, 16.78], [-0.2, 8.82, 16.94], [-2.87, 5.73, 17.47], [1.17, 2.52, 17.99], [-1.17, 5.04, 18.33], [2.87, 3.21, 18.85], [0.2, 1.25, 19.34], [0.18, 3.78, 19.63], [-2.17, 5.77, 20.1], [-1.17, 7.54, 20.61], [-3.81, 5.0, 20.99], [2.22, 3.27, 21.52], [-0.08, 6.36, 21.84], [-0.11, 8.87, 22.46], [-2.77, 5.84, 22.84], [1.33, 2.58, 23.33], [-1.4, 4.75, 23.72], [2.68, 3.64, 24.37], [-0.15, 1.76, 24.35], [0.01, 3.82, 6.61], [2.46, 6.16, 6.8], [1.2, 7.57, 7.55], [3.79, 4.99, 7.73], [-2.29, 3.43, 8.42], [0.08, 6.32, 8.66], [0.11, 8.83, 9.2], [2.74, 5.88, 9.54], [-1.2, 2.52, 10.14], [1.18, 5.01, 10.46], [-2.84, 3.27, 11.03], [-0.18, 1.26, 11.46], [-0.19, 3.77, 11.76], [2.15, 5.73, 12.25], [1.17, 7.56, 12.77], [3.85, 5.04, 13.11], [-2.15, 3.21, 13.63], [0.2, 6.3, 14.16], [0.2, 8.82, 14.32], [2.87, 5.73, 14.86], [-1.17, 2.52, 15.38], [1.17, 5.04, 15.72], [-2.87, 3.21, 16.24], [-0.2, 1.26, 16.78], [-0.2, 3.78, 16.94], [2.15, 5.73, 17.47], [1.17, 7.56, 17.99], [3.85, 5.04, 18.33], [-2.15, 3.21, 18.85], [0.19, 6.29, 19.32], [0.2, 8.82, 19.64], [2.84, 5.77, 20.08], [-1.17, 2.49, 20.63], [1.19, 5.04, 20.96], [-2.75, 3.32, 21.57], [-0.12, 1.26, 21.89], [-0.1, 3.86, 22.43], [2.24, 5.81, 22.72], [1.04, 7.34, 23.35], [3.93, 5.22, 23.59], [-2.52, 3.22, 24.28], [-0.18, 6.2, 24.54], [0.51, 9.39, 44.52], [3.23, 3.71, 43.84], [-0.13, 7.08, 43.88], [-2.7, 6.14, 43.04], [-0.23, 8.62, 43.23], [1.34, 8.48, 42.52], [4.66, 5.14, 42.48], [1.22, 5.07, 42.4], [-0.9, 7.92, 41.78], [-1.06, 4.42, 41.89], [0.62, 2.77, 41.92], [2.93, 6.77, 41.1], [0.48, 4.29, 41.14], [1.99, 4.11, 40.39], [0.28, 5.78, 40.36], [-2.92, 5.89, 40.39], [-0.28, 3.49, 39.84], [-0.17, 0.31, 39.71], [-3.55, 3.63, 39.72], [-1.14, 7.72, 39.05], [-3.65, 5.18, 39.02], [-2.11, 5.0, 38.34], [1.28, 1.7, 38.33], [2.92, 6.71, 38.34], [-4.38, 4.49, 37.65], [0.66, 6.19, 37.66], [2.29, 4.47, 37.66], [-0.31, 3.5, 36.97], [2.2, 6.02, 36.97], [3.74, 5.84, 36.29], [2.11, 7.57, 36.28], [-1.26, 7.55, 36.29], [1.47, 5.32, 35.6], [1.49, 2.0, 35.6], [-1.89, 5.3, 35.61], [0.53, 9.37, 34.92], [-1.98, 6.86, 34.92], [-0.44, 6.68, 34.23], [2.95, 3.38, 34.23], [-0.42, 3.36, 34.24], [-2.71, 6.16, 33.55], [-2.69, 2.84, 33.55], [-1.06, 1.11, 33.56], [1.36, 5.18, 32.87], [-1.15, 2.66, 32.87], [0.4, 2.49, 32.18], [-1.23, 4.22, 32.17], [0.41, 9.23, 32.18], [-1.87, 1.97, 31.49], [3.16, 3.67, 31.5], [-0.22, 6.98, 31.5], [-2.8, 6.01, 30.82], [-0.32, 8.55, 30.81], [1.2, 8.38, 30.09], [4.6, 5.08, 30.16], [1.41, 5.06, 30.02], [-1.07, 7.86, 29.46], [-0.87, 4.49, 29.61], [0.79, 2.81, 29.3], [3.11, 6.93, 28.74], [0.56, 4.4, 28.7], [2.02, 4.32, 27.84], [0.38, 5.98, 28.11], [-2.91, 5.36, 28.16], [-0.33, 3.78, 27.43], [4.74, 4.94, 27.58], [1.47, 8.42, 27.04], [-1.34, 7.54, 26.72], [-3.81, 5.02, 26.78], [-2.39, 5.18, 25.81], [1.01, 1.6, 26.56], [0.27, 9.52, 25.35]], "largest_force_eV_per_A": 0.051}, "notes_on_the_results": {"warnings": ["HfO₂'s bare levels, and so the dipole, are those of its partly filled plane, and may be far from a real surface's. So may the line-up, where the crystals hardly bond."]}, "run_times": ["structure search with the learned potential PET-MAD and D3 (156 atoms): 404 s on 16 vCPUs (Intel Xeon).", "r²SCAN+rVV10 potentials and edges of a bulk crystal in our DFT code, 2 runs (8 to 12 atoms): 7 to 10 s each on 16 vCPUs (Intel Xeon).", "HSE06 band edges of a bulk crystal in our DFT code, 2 runs (8 to 12 atoms): 8 to 11 s each on 16 vCPUs (AMD EPYC).", "r²SCAN+rVV10 relaxation of a slab in our DFT code, 3 runs (72 to 156 atoms): 124 to 744 s each on 16 vCPUs (Intel Xeon).", "r²SCAN+rVV10 single point of a slab in our DFT code, 3 runs (72 to 156 atoms): 64 to 392 s each on 16 vCPUs (Intel Xeon)."]}